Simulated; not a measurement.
{"series": "Adsorption of NH2 on H-ended Ge", "what_changes": "the face", "about": "These values are gathered from the members' own records, and the series may have further members that aren't given here. A pair of members is compared in the methods that have both. The methods disagree on it if two put it in opposite orders, each by more than any stated margin, and it's otherwise too close to tell if one is within that margin. Signs are counted likewise. A percentage is null where the mean size is within the margin. Agreement between methods doesn't show that they're right.", "quantities": [{"quantity": "adsorption energy, in eV", "methods_and_checks": ["Plane-wave PAW DFT, with one adsorbate in a periodic slab's cell. A learned potential proposed the poses, r²SCAN+rVV10 relaxed the best, and the other functionals took its lowest structure, which they relaxed again on metals and left as it was elsewhere, so another form may be lower in them. Each value is for the lowest structure found in which the adsorbate stays whole, counted from the clean slab and the free adsorbate, and is negative for binding. A member that reacted in every start, or in effect in its lowest structure, is missing. Reactions weren't searched for and no barrier was calculated, so a member with no remark on a lower product may be only metastable too. Members can also differ in their cell, as each one's coverage shows, and unlike surfaces in their slab's thickness and in how fully they're ended."], "members": [{"member": "Ge(100)-(2×1), with one H on each dimer atom", "note": "0.8 per nm²; N bonded to the surface's Ge at 1.86 Å, with 1 Ge–Ge bond of the slab opened; the search also met a lower product of a reaction, at -1.90 eV in r²SCAN+rVV10; its class is unchecked against measurements", "r²SCAN+rVV10": -1.28, "rev-vdW-DF2": -1.4, "RPBE-D3": -1.28, "HSE06-D3": -1.34, "ωB97M-V": -1.42}, {"member": "Ge(110), with one H on each top Ge atom", "note": "0.7 per nm²; N bonded to the surface's Ge at 1.86 Å, with 1 Ge–Ge bond of the slab opened; the search also met a lower product of a reaction, at -1.82 eV in r²SCAN+rVV10; its class is unchecked against measurements", "r²SCAN+rVV10": -0.99, "rev-vdW-DF2": -1.21, "RPBE-D3": -1.07, "HSE06-D3": -0.98, "ωB97M-V": -1.01}, {"member": "Ge(111), with one H on each top Ge atom", "note": "0.8 per nm²; N bonded to the surface's Ge at 1.90 Å, with 1 Ge–Ge bond of the slab opened; the search also met a lower product of a reaction, at -1.85 eV in r²SCAN+rVV10; its class is unchecked against measurements", "r²SCAN+rVV10": -0.8, "rev-vdW-DF2": -1.01, "RPBE-D3": -0.72, "HSE06-D3": -0.77, "ωB97M-V": -0.83}], "agreement": {"margin": 0.05, "all methods": {"on_each_member's_sign": {"agree": 3, "disagree": 0}, "on_each_pair's_order": {"agree": 3, "disagree": 0}}, "rev-vdW-DF2 against r²SCAN+rVV10": {"on_each_member's_sign": {"agree": 3, "disagree": 0}, "on_each_pair's_order": {"agree": 3, "disagree": 0}, "mean_difference": -0.183, "mean_absolute_difference_as_percent_of_the_mean_size": 17.9, "mean_absolute_difference_in_changes_between_members_as_percent_of_their_mean_size": 20.8}, "RPBE-D3 against r²SCAN+rVV10": {"on_each_member's_sign": {"agree": 3, "disagree": 0}, "on_each_pair's_order": {"agree": 3, "disagree": 0}, "mean_difference": 0.0, "mean_absolute_difference_as_percent_of_the_mean_size": 5.2, "mean_absolute_difference_in_changes_between_members_as_percent_of_their_mean_size": 33.3}, "HSE06-D3 against r²SCAN+rVV10": {"on_each_member's_sign": {"agree": 3, "disagree": 0}, "on_each_pair's_order": {"agree": 3, "disagree": 0}, "mean_difference": -0.00667, "mean_absolute_difference_as_percent_of_the_mean_size": 3.3, "mean_absolute_difference_in_changes_between_members_as_percent_of_their_mean_size": 18.8}, "ωB97M-V against r²SCAN+rVV10": {"on_each_member's_sign": {"agree": 3, "disagree": 0}, "on_each_pair's_order": {"agree": 3, "disagree": 0}, "mean_difference": -0.0633, "mean_absolute_difference_as_percent_of_the_mean_size": 6.2, "mean_absolute_difference_in_changes_between_members_as_percent_of_their_mean_size": 25.0}}}]}